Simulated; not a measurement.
{"formula": "Ni12As5", "space_group": "I4/m", "property": "Bader charges", "method": {"name": "r²SCAN, with Bader's analysis of the density", "program": "our DFT code", "known_error": "In our tests on over 100 crystals, our DFT code's and VASP's mean charges of an element differed by 0.01 e in the median, and by about 0.3 e at most, in perchlorates, where our DFT code's match a calculation with all the electrons."}, "notes": ["Sites are numbered by element in the order of the structure's list, and are given only where an element's atoms differ by 0.05 e or more.", "A Bader charge is not an oxidation state: in a salt it's usually smaller, and in an alloy it also counts how the atoms share the space.", "Our own script averages the atoms' charges, and gives any maximum of the density on a bond between two like atoms of a non-metal or metalloid to those atoms.", "Electrons between the atoms, as in an electride, count as an atom's unless the density has a maximum there."], "caution": "The crystal's structure or ground state is in some doubt; see the notes after the results.", "structure": {"cell": {"a": 8.823, "c": 5.214}, "sites": [["Ni", "8h", 0.0653, 0.354, 0], ["Ni", "16i", 0.1177, 0.8147, 0.2468], ["As", "2a", 0, 0, 0], ["As", "8h", 0.1928, 0.5841, 0]], "relaxed_in": "r²SCAN", "starting_structure": "a guess, made by putting other elements into another crystal's structure, and relaxing or resizing it with learned potentials"}, "values": {"mean_charges_e": {"Ni": 0.11, "As": -0.26}, "charges_of_unlike_sites_e": {"Ni1": 0.14, "Ni2": 0.09, "As1": -0.21, "As2": -0.27}, "mean_basin_volumes_Å3": {"Ni": 10.8, "As": 14.6}}, "ground_state": {"method": "r²SCAN", "program": "our DFT code", "energy_above_hull_meV_per_atom": 0, "magnetic_order": "none"}, "notes_on_the_results": {"notes": ["The remaining notes are on the crystal's structure and ground state.", "Learned potentials relaxed some other structures of this formula and put them higher, and DFT didn't calculate them, so one may still be lower."]}, "run_times": {"this_property": ["Our DFT code, r²SCAN single point with Bader charges (17 atoms, 500 k-points): 16 s on 16 vCPUs (AMD EPYC)."]}}